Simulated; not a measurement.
{"formula": "V3SiS6", "space_group": "P6_3/mcm", "property": "orbital make-up of the electronic states", "method": {"name": "r²SCAN, with Löwdin's projections of the states", "program": "our DFT code", "known_error": "In our tests on 61 crystals, our DFT code and VASP agreed within 0.05 eV on a centre and 1 point on a share nine times in ten, but another choice of orbitals often changes a share by 10 to 60% of itself, and typically moves a centre by 0.1 eV, or by 0.3 for an early metal's d and 0.7 for a metal's p."}, "notes": ["Our DFT code projects the states on free atoms' orbitals, made orthogonal by Löwdin's method, and our own script averages over energy, so counts and shares are approximate.", "A shell's centre is the mean energy of the middle 80% of its filled states, over all its element's atoms, and its marks are the means around their 10% and 90% points. Its count includes its share of the bonds, so a formally empty shell has one too.", "Energies are from the valence-band top, and states are counted down to −17 eV. A shell may have gaps between its marks, so its centre is a mean and needn't be a level. Weight in a distant band can pull a mark far out, and the centre too.", "The shares of the highest filled and the lowest empty state are means over any states that are degenerate with them. Those within 0.3 eV can differ, since a flatter band nearby can outweigh that state.", "The rest of the states lies in shells that aren't named, such as most elements' outer s, or in no orbital, as between the atoms. Most metals' empty p shells aren't projected on, so their neighbours' counts and shares take in part of that weight.", "The remaining notes are on the crystal's structure and ground state.", "A non-collinear magnetic order, of which none was calculated, may be lower.", "r²SCAN can choose the wrong magnetic order, or give one to a crystal that really has none."], "caution": "The crystal's structure or ground state is in some doubt; see the notes after the results.", "values": {"filled_shells": {"Si 3p": {"electrons_per_atom": 2.2, "centre_eV": null, "lower_mark_eV": null, "upper_mark_eV": -3.3}, "V 3d": {"electrons_per_atom": 3.9, "centre_eV": -2.3, "lower_mark_eV": -6.6, "upper_mark_eV": -0.4}, "S 3p": {"electrons_per_atom": 4.5, "centre_eV": -4.18, "lower_mark_eV": -6.9, "upper_mark_eV": -2.1}}, "shares_within_0.3_eV_of_the_valence_band_top_percent": {"V 3d": 75, "S 3p": 13, "Si 3p": 1, "the rest": 11}, "shares_within_0.3_eV_of_the_conduction_band_bottom_percent": {"V 3d": 54, "S 3p": 14, "Si 3p": 1, "the rest": 31}, "shares_of_the_highest_filled_state_percent": {"V 3d": 78, "S 3p": 11, "Si 3p": 2, "the rest": 9}, "shares_of_the_lowest_empty_state_percent": {"V 3d": 50, "S 3p": 16, "the rest": 34}}, "structure": {"cell": {"a": 5.651, "c": 11.859}, "sites": [["Si", "2b", 0, 0, 0], ["V", "2a", 0, 0, 0.25], ["V", "4c", "1/3", "2/3", 0.25], ["S", "12k", 0.3248, 0, 0.1247]], "relaxed_in": "r²SCAN", "starting_structure": "a guess, made by putting other elements into a known structure and scaling its cell"}, "ground_state": {"method": "r²SCAN", "program": "our DFT code", "energy_above_hull_meV_per_atom": 228, "magnetic_order": "antiferromagnetic"}, "notes_on_the_results": {"notes": ["Part of Si 3p lies far down, among the s bands, which pull its lower mark down to −14.5 eV, and can pull its centre too, which comes out at −8.32 eV, so neither is given as a value.", "The remaining notes are on the crystal's structure and ground state.", "Calculated moments can open a gap as narrow as this crystal's in one that is really a metal, as r²SCAN's do in TaSe₂, though a real gap may also be wider."]}, "run_times": {"this_property": ["Our DFT code, r²SCAN single point with density of states (20 atoms, 108 k-points, 720-point k-mesh for the density of states, spin-polarised): 85 s on 16 vCPUs (AMD EPYC)."]}}